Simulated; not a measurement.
{"series": "Adsorption of the hydrides of Si, P, S and Cl on θ-TaN(0001), with a full layer of NH in the places of the next N", "what_changes": "the element", "about": "These values are gathered from the members' own records, and the series may have further members that aren't given here. A pair of members is compared in the methods that have both. The methods disagree on it if two put it in opposite orders, each by more than any stated margin, and it's otherwise too close to tell if one is within that margin. Signs are counted likewise. A percentage is null where the mean size is within the margin. Agreement between methods doesn't show that they're right.", "quantities": [{"quantity": "adsorption energy, in eV", "methods_and_checks": ["Plane-wave PAW DFT, with one adsorbate in a periodic slab's cell. A learned potential proposed the poses, r²SCAN+rVV10 relaxed the best, and the other functionals took its lowest structure, which they relaxed again on metals and left as it was elsewhere, so another form may be lower in them. Each value is for the lowest structure found in which the adsorbate stays whole, counted from the clean slab and the free adsorbate, and is negative for binding. A member that reacted in every start, or in effect in its lowest structure, is missing. Reactions weren't searched for and no barrier was calculated, so a member with no remark on a lower product may be only metastable too. Members can also differ in their cell, as each one's coverage shows, and unlike surfaces in their slab's thickness and in how fully they're ended."], "members": [{"member": "SiH4", "note": "1.1 per nm²; no bond to the surface; its class is unchecked against measurements", "r²SCAN+rVV10": -0.22, "rev-vdW-DF2": -0.2, "vdW-DF2": -0.22}, {"member": "PH3", "note": "1.1 per nm²; no bond to the surface; its class is unchecked against measurements", "r²SCAN+rVV10": -0.22, "rev-vdW-DF2": -0.2, "vdW-DF2": -0.22}, {"member": "H2S", "note": "1.1 per nm²; no bond to the surface; its class is unchecked against measurements", "r²SCAN+rVV10": -0.26, "rev-vdW-DF2": -0.22, "vdW-DF2": -0.21}, {"member": "HCl", "note": "1.1 per nm²; hydrogen-bonded; the search also met a lower product of a reaction, at -0.56 eV in r²SCAN+rVV10; its class is unchecked against measurements; its own record has a doubt", "r²SCAN+rVV10": -0.4, "rev-vdW-DF2": -0.34, "vdW-DF2": -0.27}], "agreement": {"margin": 0.05, "all methods": {"on_each_member's_sign": {"agree": 4, "disagree": 0}, "on_each_pair's_order": {"agree": 1, "disagree": 0, "too_close_to_tell": 5}}, "rev-vdW-DF2 against r²SCAN+rVV10": {"on_each_member's_sign": {"agree": 4, "disagree": 0}, "on_each_pair's_order": {"agree": 3, "disagree": 0, "too_close_to_tell": 3}, "mean_difference": 0.035, "mean_absolute_difference_as_percent_of_the_mean_size": 12.7, "mean_absolute_difference_in_changes_between_members_as_percent_of_their_mean_size": 24.1}, "vdW-DF2 against r²SCAN+rVV10": {"on_each_member's_sign": {"agree": 4, "disagree": 0}, "on_each_pair's_order": {"agree": 1, "disagree": 0, "too_close_to_tell": 5}, "mean_difference": 0.045, "mean_absolute_difference_as_percent_of_the_mean_size": 16.4, "mean_absolute_difference_in_changes_between_members_as_percent_of_their_mean_size": 75.9}}}]}